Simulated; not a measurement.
{"subject": "a clean grain boundary", "material": "NiSi (MnP type)", "boundary": "(201) twin boundary", "method": "Plane-wave PAW DFT in our DFT code, at 0 K, without vibrations or spin–orbit coupling. The cell is a periodic bicrystal of 88 atoms, with two equivalent boundaries about 13 Å apart. r²SCAN relaxed its atoms (to 0.01 eV/Å, from a shaken start in place of the program's test for saddles) and its third vector, with the other two held at r²SCAN's bulk lattice. The boundary's energy is the bicrystal's excess over the perfect crystal, on the same k-points in the plane. The work of separation is the energy to part one boundary into two faces in 2 times its repeat, so it has no plastic work and no larger reconstruction. The faces are as the cut leaves them, and may keep part of the boundary. They may also be rough, or rebuild within that repeat as they relax. r²SCAN relaxed the faces on a coarser mesh, and their energy is on one as fine as the bicrystal's. Wherever its k-points in the plane aren't the bicrystal's, the work counts from a further single point of the bicrystal on them. The values in PBEsol and RPBE are single points on r²SCAN's structures, scaled evenly to each method's own bulk volume. The bicrystal's mesh has 84 k-points, a Gaussian smearing of 0.15 eV is extrapolated to none, and the smooth cutoff's middle is 480 eV in r²SCAN, 450 eV in PBEsol and 450 eV in RPBE. The search for lower electronic states was on for these energies.", "search": "Potentials only proposed the structures. 3,181 trials, many with annealing, varied the grains' slide and the boundary's number of atoms, in repeats of up to 2 coincidence cells, at the crystal's own composition. Most ran on the learned potential NEP89, and the learned potential PET-MAD ranked the best. The first two searches, which were independent, ended on the same energy. r²SCAN relaxed 4 candidates, and this is the lowest that ended soundly, or the simplest within 0.003 J/m² plus 0.7% of it. The cut is the weaker in r²SCAN of the two weakest that the potential found in 810 trials, in the boundary's own repeat and a larger one. It tried flat and wavy cuts, and others from annealing which side each atom goes to, on a fitted count of broken bonds.", "lab_check": "Our energies of conducting compounds' boundaries have no lab check, as we found no usable measurement.", "our_tests": "These are of samples from all our crystals. Of 62 boundaries searched again, about three times as long and from other seeds, 4 fell by 3 to 5% in energy and no other by over 1%. In 30, grains 1.7 times as thick changed the energy by 1.3% on average (at most 6.5%), and the excess volume by 0.03 Å (10% of its mean). Relaxing 13 again, with no symmetry and the program's own tolerances and test for saddles, left 12 within 0.5%, while one grain of the other transformed. On six, VASP's r²SCAN was within 3% of our DFT code's in the work of separation, and in the energy within 4%, or 0.003 J/m² for a twin of 0.02.", "doubts": ["Its work of separation is an upper bound, as a larger repeat or a further search may find a weaker cut."], "geometry": {"relation": "The upper grain is the lower one turned by 180° about the boundary's normal.", "disorientation_deg": 49, "lower_grain's_directions": {"x": "[010]", "y": "[-102]"}, "r²SCAN_lattice_constants_A": [5.111, 3.345, 5.569], "space_group": "Pnma", "in_series": ["twins by 180° about the boundary's normal"]}, "boundary_energy_J_m2": {"r²SCAN": 0.798, "PBEsol": 0.817, "RPBE": 0.703}, "work_of_separation_J_m2": {"r²SCAN": 3.46, "PBEsol": 3.75, "RPBE": 2.78}, "agreement": "The methods agree on the sign of the boundary's energy, and span 14% of r²SCAN's value. The methods agree on the sign of the work of separation, and span 28% of r²SCAN's value.", "r²SCAN_plain_faces": {"about": "r²SCAN relaxed the perfect crystal's slab, 14 Å thick or more and in its smallest repeat, at the flat cut on this plane that the potential found weakest. Where the grains' planes differ, it's the mean of their two slabs. The work to those faces is the work of that cleaving less the boundary's energy.", "work_of_cleaving_the_perfect_crystal_J_m2": 4.42, "work_of_separation_to_those_faces_J_m2": 3.62}, "r²SCAN_form": {"about": "A bond joins unlike atoms within 2.94 Å, so any between like atoms go uncounted. An atom is disturbed if its nearest shells, of twelve or more atoms, lie, as a root mean square, over a tenth of the shortest bond from their places in either grain. A hole's radius is the distance from its middle to the nearest nucleus. Counts are for one boundary.", "excess_volume_A3_per_A2": 0.06, "repeat_in_coincidence_cells": 1, "repeat's_area_A2": 41.0, "the_boundary's_plane_is": "no mirror or glide plane", "disturbed_atoms_per_nm2": 31.7, "net_bonds_missing_per_nm2": 2.4, "bonds_cut_in_separation_per_nm2": 31.7, "shortest_distances_A": {"bicrystal": {"Ni–Ni": 2.54, "Ni–Si": 2.2, "Si–Si": 2.4}, "bulk": {"Ni–Ni": 2.64, "Ni–Si": 2.26, "Si–Si": 2.65}}, "roomiest_hole's_radius_A": {"bicrystal": 2.16, "bulk": 1.93}}, "r²SCAN_sites": {"about": "The 12 most disturbed of the boundary's unlike sites, and then the bulk's.", "columns": ["element", "height_over_the_boundary_A", "in_each_repeat", "bonds", "shortest_bond_A", "mean_bond_A", "voronoi_volume_A3", "bader_charge_e"], "rows": [["Si", 0.08, 1, 5, 2.25, 2.42, 13.3, 0.32], ["Ni", -0.32, 1, 5, 2.22, 2.31, 12.0, -0.41], ["Si", 1.32, 1, 4, 2.22, 2.28, 12.2, 0.32], ["Si", 1.87, 1, 6, 2.22, 2.29, 12.5, 0.56], ["Si", -1.03, 1, 8, 2.34, 2.49, 13.5, 0.4], ["Si", -1.05, 1, 5, 2.28, 2.29, 12.1, 0.64], ["Ni", -0.97, 1, 6, 2.32, 2.4, 12.5, -0.31], ["Si", 0.27, 1, 7, 2.21, 2.35, 11.3, 0.59], ["Ni", -1.12, 1, 6, 2.23, 2.26, 10.1, -0.97], ["Si", -1.89, 1, 6, 2.23, 2.3, 12.0, 0.6], ["Ni", 2.63, 1, 7, 2.28, 2.39, 11.6, -0.47], ["Ni", 1.46, 1, 5, 2.21, 2.32, 11.8, -0.38], ["Ni", "bulk", null, 6, 2.26, 2.34, 11.5, -0.53], ["Si", "bulk", null, 6, 2.26, 2.34, 12.3, 0.53]]}, "r²SCAN_other_forms": [{"repeat_in_coincidence_cells": 1, "boundary_energy_J_m2": 0.88, "excess_volume_A3_per_A2": 0.16}, {"repeat_in_coincidence_cells": 1, "boundary_energy_J_m2": 0.908, "excess_volume_A3_per_A2": -0.03}], "r²SCAN_structure": {"about": "The relaxed bicrystal, in Cartesian Å. One boundary lies at z = 12.84, and the other at about 0.", "cell": [[3.345, 0.0, 0.0], [0.0, 12.255, 0.0], [0.0, 0.0, 25.675]], "atoms": ["Si 2.51 6.44 0.08", "Si 2.51 11.02 0.27", "Ni 2.51 1.24 0.28", "Ni 0.84 3.05 0.98", "Si 0.84 5.24 1.32", "Ni 0.84 9.79 1.46", "Si 2.51 8.25 1.87", "Si 0.84 1.01 1.97", "Ni 2.51 11.70 2.37", "Si 2.51 3.68 2.47", "Ni 2.51 6.11 2.63", "Ni 0.84 8.05 3.47", "Si 0.84 10.45 3.56", "Ni 0.84 2.57 3.74", "Si 2.51 1.03 4.05", "Si 0.84 5.98 4.38", "Ni 2.51 4.44 4.66", "Si 2.51 8.84 4.87", "Ni 2.51 11.19 4.95", "Ni 0.84 0.86 5.74", "Si 0.84 3.24 5.88", "Ni 0.84 7.64 6.09", "Si 2.51 6.09 6.42", "Si 0.84 11.02 6.66", "Ni 2.51 9.49 7.03", "Si 2.51 1.61 7.11", "Ni 2.51 4.00 7.25", "Ni 0.84 5.98 8.12", "Ni 0.84 0.39 8.31", "Si 0.84 8.34 8.33", "Si 2.51 11.07 8.76", "Si 0.84 3.88 8.92", "Ni 2.51 2.32 9.22", "Si 2.51 6.75 9.60", "Ni 2.51 9.04 9.79", "Si 0.84 1.09 10.40", "Ni 0.84 10.94 10.46", "Ni 0.84 5.48 10.68", "Si 2.51 3.95 10.95", "Ni 2.51 1.85 11.72", "Si 2.51 11.83 11.78", "Si 0.84 9.03 11.81", "Ni 2.51 7.36 11.87", "Ni 0.84 3.61 12.52", "Si 0.84 5.82 12.91", "Si 0.84 1.23 13.11", "Ni 0.84 11.01 13.11", "Ni 2.51 9.20 13.82", "Si 2.51 7.01 14.16", "Ni 2.51 2.47 14.29", "Si 0.84 4.00 14.70", "Si 2.51 11.25 14.81", "Ni 0.84 0.55 15.21", "Si 0.84 8.58 15.31", "Ni 0.84 6.15 15.47", "Ni 2.51 4.20 16.31", "Si 2.51 1.80 16.40", "Ni 2.51 9.68 16.58", "Si 0.84 11.22 16.89", "Si 2.51 6.27 17.21", "Ni 0.84 7.82 17.50", "Si 0.84 3.42 17.71", "Ni 0.84 1.07 17.79", "Ni 2.51 11.39 18.58", "Si 2.51 9.02 18.72", "Ni 2.51 4.61 18.93", "Si 0.84 6.16 19.26", "Si 2.51 1.23 19.50", "Ni 0.84 2.77 19.86", "Si 0.84 10.65 19.95", "Ni 0.84 8.25 20.09", "Ni 2.51 6.27 20.96", "Ni 2.51 11.86 21.15", "Si 2.51 3.91 21.16", "Si 0.84 1.18 21.60", "Si 2.51 8.38 21.76", "Ni 0.84 9.93 22.06", "Si 0.84 5.51 22.44", "Ni 0.84 3.22 22.63", "Si 2.51 11.17 23.23", "Ni 2.51 1.31 23.30", "Ni 2.51 6.78 23.52", "Si 0.84 8.31 23.79", "Ni 0.84 10.40 24.55", "Si 0.84 0.43 24.62", "Si 2.51 3.23 24.65", "Ni 0.84 4.89 24.71", "Ni 2.51 8.65 25.36"]}, "run_times": ["search for the boundary's low forms, on the learned potential NEP89 (in LAMMPS) and the learned potential PET-MAD, 4 runs: 991 to 1,445 s each on 16 vCPUs (AMD EPYC, Intel Xeon).", "r²SCAN relaxation of the bulk, in our DFT code (8 atoms): 140 s on 16 vCPUs (AMD EPYC).", "r²SCAN relaxation of one form of the boundary, with single points of it and of the perfect crystal, in our DFT code, 3 runs (88 to 96 atoms): 247 to 309 s each on 16 vCPUs (AMD EPYC).", "r²SCAN relaxation of one form of the boundary, with single points of it and of the perfect crystal, in our DFT code (196 atoms): 452 s on 32 vCPUs (Intel Xeon).", "r²SCAN single points of the bicrystal and the perfect crystal, in our DFT code, 3 runs (88 to 96 atoms): 1,117 to 1,331 s each on 16 vCPUs (AMD EPYC).", "search for the weakest cut, on the learned potential PET-MAD, 2 runs (88 to 176 atoms): 60 to 160 s each on 16 vCPUs (AMD EPYC).", "r²SCAN relaxation and single point of the cleaved cell, in our DFT code, 2 runs (88 atoms): 874 to 1,214 s each on 32 vCPUs (AMD EPYC).", "search for the weakest cut, by annealing on broken bonds and then on the learned potential PET-MAD, 2 runs (88 to 176 atoms): 124 to 695 s each on 16 vCPUs (AMD EPYC).", "r²SCAN relaxation and single point of the cleaved cell, in our DFT code, 3 runs (56 to 176 atoms): 56 to 86 s each on one H100.", "r²SCAN single point of the bicrystal, on the k-points of its wider cleaved cell, in our DFT code (88 atoms): 39 s on one H100.", "PBEsol relaxation of the bulk, in our DFT code (8 atoms): 64 s on 16 vCPUs (AMD EPYC).", "PBEsol single points of the bicrystal and the perfect crystal, in our DFT code (88 atoms): 598 s on 16 vCPUs (AMD EPYC).", "PBEsol single point of the cleaved cell, in our DFT code (176 atoms): 39 s on one H100.", "PBEsol single point of the bicrystal, on the k-points of its wider cleaved cell, in our DFT code (88 atoms): 28 s on one H100.", "RPBE relaxation of the bulk, in our DFT code (8 atoms): 64 s on 16 vCPUs (AMD EPYC).", "RPBE single points of the bicrystal and the perfect crystal, in our DFT code (88 atoms): 333 s on 16 vCPUs (AMD EPYC).", "RPBE single point of the cleaved cell, in our DFT code (176 atoms): 37 s on one H100.", "RPBE single point of the bicrystal, on the k-points of its wider cleaved cell, in our DFT code (88 atoms): 24 s on one H100.", "search for the perfect crystal's weakest flat cut, on the learned potential PET-MAD (56 atoms): 30 s on 8 vCPUs (AMD EPYC)."]}